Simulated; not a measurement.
{"formula": "FrLi2H3", "space_group": "Cmcm", "property": "effective masses", "method": {"name": "r²SCAN without spin–orbit coupling or phonons, as the bare bands' conductivity masses, averaged over each edge's carriers at 300 K", "program": "The DFT code and BoltzTraP2 26.3.1", "known_error": "In our tests against HSE06 with spin–orbit coupling, r²SCAN's mean masses were 8% off for the electrons of 12 semiconductors and 13% off for the holes of nine, which were mostly too light."}, "notes": ["A carrier's mass is the harmonic mean over directions.", "The distance to the next band is the least at one k-point, among the states within 0.1 eV of the edge.", "Coordinates of k are in the reciprocal axes of the conventional cell.", "The remaining notes are on the crystal's structure and ground state.", "Nearly all the compounds of Fr from which the hull is built are copies of like elements' compounds, so a missing competing phase is likelier than usual.", "The gap in r²SCAN is typically 20 to 30% too narrow, by our tests."], "structure": {"cell": {"a": 8.444, "b": 10.829, "c": 4.995}, "sites": [["Fr", "4c", 0, 0.1811, 0.25], ["Li", "8e", 0.3474, 0, 0], ["H", "4c", 0, 0.5679, 0.25], ["H", "8g", 0.237, 0.9132, 0.25]], "relaxed_in": "r²SCAN", "starting_structure": "a guess, made by putting other elements into another crystal's structure, with its cell estimated from like compounds, by learned potentials and a fit to DFT's volumes"}, "values": {"electron_mass_mₑ": 0.46, "electron_masses_by_direction_mₑ": {"along b": 0.41, "along c": 0.45, "along a": 0.51}, "electron_density_of_states_mass_mₑ": 0.71, "effective_density_of_conduction_states_at_300_K_per_cm3": 1.5e+19, "conduction_bottom_at": "near k = (0, 1, 0.48)", "distance_to_the_next_conduction_band_eV": 0.0, "hole_mass_mₑ": 2.9, "hole_masses_by_direction_mₑ": {"along c": 2.4, "along a": 3.0, "along b": 3.5}, "hole_density_of_states_mass_mₑ": 6.8, "effective_density_of_valence_states_at_300_K_per_cm3": 4.5e+20, "valence_top_at": "near k = (0.28, 0.45, 0)", "distance_to_the_next_valence_band_eV": 0.0}, "ground_state": {"method": "r²SCAN", "program": "dft", "energy_above_hull_meV_per_atom": 31, "magnetic_order": "none"}, "run_times": {"this_property": ["r²SCAN single point with band energies, 2 runs (12 atoms, 48 k-points): 12 s (bands at 2 k-points) and 15 s (bands at 48 k-points) on 4 vCPUs (Intel Xeon).", "r²SCAN single point with band energies, 5 runs (12 atoms, 48 k-points): from 12 s (bands at 139 k-points) to 19 s (bands at 244 k-points) on 16 vCPUs (Intel Xeon), summing to 75 s.", "BoltzTraP2, band interpolation and Boltzmann transport (12 atoms, 5 bands, 670 irreducible k-points): 21 s on 4 vCPUs (AMD EPYC).", "Together these used 23 vCPU-minutes."]}}